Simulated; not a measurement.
{"formula": "CoNbSe4", "space_group": "Pmn2_1", "property": "orbital make-up of the electronic states", "method": {"name": "r²SCAN+rVV10, with Löwdin's projections of the states", "program": "our DFT code", "known_error": "In our tests on 61 crystals, our DFT code and VASP agreed within 0.05 eV on a centre and 1 point on a share nine times in ten, but another choice of orbitals often changes a share by 10 to 60% of itself, and typically moves a centre by 0.1 eV, or by 0.3 for an early metal's d and 0.7 for a metal's p."}, "notes": ["Our DFT code projects the states on free atoms' orbitals, made orthogonal by Löwdin's method, and our own script averages over energy, so counts and shares are approximate.", "A shell's centre is the mean energy of the middle 80% of its filled states, over all its element's atoms, and its marks are the means around their 10% and 90% points. Its count includes its share of the bonds, so a formally empty shell has one too.", "Energies are from the Fermi level, and states are counted down to −12 eV, or −17 for Nb 4d and Se 4p. A shell may have gaps between its marks, so its centre is a mean and needn't be a level. Weight in a distant band can pull a mark far out, and the centre too.", "Densities of states are of both spins, and are converged to about 5%, except beside narrow peaks and in dips. Those at the Fermi level are averaged over about 0.1 eV, so beside a steep edge they take in its tail.", "The rest of the states lies in shells that aren't named, such as most elements' outer s, or in no orbital, as between the atoms. Most metals' empty p shells aren't projected on, so their neighbours' counts and shares take in part of that weight.", "These states are calculated without spin–orbit coupling, which would split Se 4p."], "caution": "The crystal's structure or ground state is in some doubt; see the notes after the results.", "values": {"filled_shells": {"Co 3d": {"electrons_per_atom": 7.7, "centre_eV": -2.11, "lower_mark_eV": -4.1, "upper_mark_eV": -1.0}, "Nb 4d": {"electrons_per_atom": 4.1, "centre_eV": null, "lower_mark_eV": null, "upper_mark_eV": -1.0}, "Se 4p": {"electrons_per_atom": 4.3, "centre_eV": -3.38, "lower_mark_eV": -5.6, "upper_mark_eV": -1.1}}, "states_at_the_fermi_level_per_eV_per_atom": 0.19, "mean_states_per_eV_per_atom_in_ranges_from_the_fermi_level": {"−1.5 to 0 eV": 0.74, "−0.3 to 0 eV": 0.23, "0 to 0.3 eV": 0.16, "0 to 1.5 eV": 0.54}, "shares_at_the_fermi_level_percent": {"Se 4p": 59, "Nb 4d": 31, "Co 3d": 7, "the rest": 3}, "states_at_the_fermi_level_per_eV_per_atom_of_its_element": {"Co 3d": 0.077, "Nb 4d": 0.35, "Se 4p": 0.16}}, "structure": {"cell": {"a": 3.457, "b": 11.63, "c": 12.359}, "sites": [["Co", "2a", 0, 0.0366, 0], ["Co", "2a", 0, 0.2332, 0.4938], ["Nb", "2a", 0, 0.5561, 0.9964], ["Nb", "2a", 0, 0.7523, 0.4983], ["Se", "2a", 0, 0.0548, 0.4009], ["Se", "2a", 0, 0.1793, 0.8597], ["Se", "2a", 0, 0.3583, 0.1178], ["Se", "2a", 0, 0.3755, 0.6345], ["Se", "2a", 0, 0.5543, 0.378], ["Se", "2a", 0, 0.7135, 0.8654], ["Se", "2a", 0, 0.8584, 0.0926], ["Se", "2a", 0, 0.9106, 0.6289]], "relaxed_in": "r²SCAN+rVV10", "starting_structure": "a guess, made by putting other elements into another crystal's structure, and relaxing or resizing it with learned potentials"}, "ground_state": {"method": "r²SCAN+rVV10", "program": "our DFT code", "energy_above_hull_meV_per_atom": 10, "magnetic_order": "none"}, "notes_on_the_results": {"notes": ["Part of Nb 4d lies far down, among the s bands, which pull its lower mark down to −8.9 eV, and can pull its centre too, which comes out at −3.36 eV, so neither is given as a value.", "Within 1.5 eV of the Fermi level the density of states, per eV and atom and averaged over about 0.1 eV, is highest (1.59) at −1.40 eV. It stays above half of that from −1.68 to −0.98 eV, which reaches beyond those 1.5 eV. Within 1.5 eV of the Fermi level it is lowest (0.14) at +0.35 eV.", "The remaining notes are on the crystal's structure and ground state.", "The ground state's bands, in r²SCAN+rVV10, touch or overlap only slightly, and that functional can close a real gap."]}, "run_times": {"this_property": ["Our DFT code, r²SCAN+rVV10 single point with density of states (24 atoms, 90 k-points, 684-point k-mesh for the density of states): 4.4 min on 16 vCPUs (AMD EPYC)."]}}